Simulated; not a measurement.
{"material": "perovskite SrTiO₃ with 1 Ti for Sr and 1 Sr vacancy in 4 formula units, in the lowest arrangement found, stress-free", "wanted": "its energy against competing phases", "series": ["perovskite SrTiO₃ with n times 1 Ti for Sr and 1 Sr vacancy, in the lowest arrangement found, stress-free: the share changes"], "method": "Plane-wave PAW DFT in VASP 6.6.1 (a patched build, r10 and r13), at 0 K and without spin, in a neutral periodic cell, Sr₂Ti₅O₁₂. It has a cutoff of 600 eV, mostly the GW potentials, a correction for Pulay stress, and 16 k-points, moved a quarter of a step off Γ. The learned potential PET-MAD relaxed all 3 distinct arrangements of the added and missing atoms. It then searched for distortions from 40 shaken starts, and PBEsol relaxed its lowest 3 minima and went on from the lowest. Each functional relaxed the atoms and the lattice itself, and went on downhill wherever a vibration at Γ was unstable, alone or with a strain, whose stiffness was taken from the learned potential. So only distortions with this cell's period were tried. PBEsol then relaxed the cell again from forms in which some or all of its oppositely polarised chains of octahedra were made parallel. None ended in another form of this phase that was clearly lower. PBEsol had put another form of the perovskite cell, with 2.2% less volume, within 11 meV per formula unit of its own, so r²SCAN+rVV10 and the LDA then relaxed it too. Each functional's values are for the lowest minimum of this phase that it reached, to within 0.5 meV per formula unit, and any force constants that it takes from PBEsol are for PBEsol's own relaxation of that form or of its start. Each other phase has its own search and relaxations, in a cell and on a k-mesh of its own. HSE06's energies are for the r²SCAN+rVV10 structures, as PBEsol's on a fine k-mesh plus the hybrid's change from it on a coarse one.", "definitions": "A formula unit is that of the undoped host, SrTiO₃, with its share of any added or missing atoms. Energies have no zero-point or thermal part, and no surfaces. A cell's framework is the bonds of the cations on Ti's sites, up to 1.3 times each one's mean length. The cell counts as its phase while it keeps most of the ideal framework's bonds, gains few others, and keeps roughly its shape, so it may be tilted, distorted, or rebuilt around a dopant. Coordinations are Hoppe's effective ones. Other compounds of these elements, which weren't tried, may lie lower.", "known_errors": ["These energies have no check against measurements for such oxides.", "In four cases, finer k-meshes moved these energies by up to 1.5 meV per formula unit (6% of that difference), and HSE06's by up to 4 meV (1% of that one).", "A doped cell is one arrangement, and not an average over them. So the arrangement, and the cell's shape, can decide the sign of a change, and of a trend with the share.", "The learned potential slightly favours polar forms. Of the first 135 cells that were searched again from another seed, two ended lower, by 1 and 4 meV per formula unit. "], "doubts": ["Some of these results are doubtful; see the notes after them."], "a_formula_unit_could_split_into": {"perovskite SrTiO₃": 0.5, "rutile TiO₂": 0.75}, "its energy over the compounds into which it could split, in meV per formula unit": {"r²SCAN+rVV10": 467.8, "PBEsol": 337.5, "LDA": 411.8, "HSE06": 331.5, "methods_agree_on_the_sign": "yes"}, "each_phase_in_r²SCAN+rVV10": {"perovskite": {"space_group": "P1", "a_b_c_A": [4.047, 3.96, 3.732], "volume_per_formula_unit_A3": 59.57, "mean_bond_A_and_coordination": {"Sr": [2.629, 9.2], "Ti": [1.894, 4.7]}, "framework's_bonds": {"ideal": 24, "lost": 1, "new": 0}, "largest_shift_from_an_ideal_site_A": 1.43, "HSE06_gap_eV": 4.26}, "perovskite SrTiO₃": {"space_group": "Cc", "a_b_c_A": [3.899, 3.899, 3.894], "volume_per_formula_unit_A3": 59.2, "mean_bond_A_and_coordination": {"Sr": [2.743, 11.7], "Ti": [1.949, 5.9]}, "framework's_bonds": {"ideal": 24, "lost": 0, "new": 0}, "largest_shift_from_an_ideal_site_A": 0.13, "HSE06_gap_eV": 3.49}, "rutile TiO₂": {"space_group": "P4_2/mnm", "a_b_c_A": [4.584, 4.584, 2.951], "volume_per_formula_unit_A3": 31.0, "mean_bond_A_and_coordination": {"Ti": [1.954, 6.0]}, "framework's_bonds": {"ideal": 48, "lost": 0, "new": 0}, "largest_shift_from_an_ideal_site_A": 0.0, "HSE06_gap_eV": 3.4}}, "notes_on_the_results": {"doubts": ["The perovskite cell ends in another form in the LDA than in r²SCAN+rVV10 and PBEsol, so their values are for different structures, in which some distances differ by about 0.5 Å or more, even at one volume."]}, "run_times": ["a search with the learned potential PET-MAD, 3 runs (19 to 24 atoms): 63 to 157 s each on 16 vCPUs (AMD EPYC).", "PBEsol relaxation in VASP, 13 runs (19 to 24 atoms): 125 to 599 s each on 16 vCPUs (AMD EPYC, Intel Xeon).", "PBEsol forces on displaced atoms in VASP, 20 runs (19 to 24 atoms): 512 to 1,295 s each on 16 vCPUs (AMD EPYC, Intel Xeon).", "r²SCAN+rVV10 relaxation in VASP, 5 runs (19 to 24 atoms): 293 to 1,492 s each on 16 vCPUs (AMD EPYC, Intel Xeon).", "PBEsol permittivity and Born charges by perturbation theory in VASP, 5 runs (19 to 24 atoms): 620 to 1,308 s each on 16 vCPUs (AMD EPYC).", "r²SCAN+rVV10 forces on displaced atoms in VASP, 9 runs (19 to 24 atoms): 593 to 1,170 s each on 16 vCPUs (AMD EPYC, Intel Xeon).", "LDA relaxation in VASP, 5 runs (19 to 24 atoms): 243 to 877 s each on 16 vCPUs (AMD EPYC).", "LDA forces on displaced atoms in VASP, 9 runs (19 to 24 atoms): 91 to 787 s each on 16 vCPUs (AMD EPYC, Intel Xeon).", "r²SCAN+rVV10 relaxation under constant forces in VASP, 2 runs (19 atoms): 731 to 778 s each on 16 vCPUs (AMD EPYC).", "PBEsol relaxation under constant forces in VASP, 2 runs (19 atoms): 175 to 206 s each on 16 vCPUs (AMD EPYC, Intel Xeon).", "LDA permittivity and Born charges by perturbation theory in VASP, 2 runs (19 atoms): 568 to 597 s each on 16 vCPUs (AMD EPYC).", "LDA relaxation under constant forces in VASP, 4 runs (19 atoms): 167 to 210 s each on 16 vCPUs (AMD EPYC).", "r²SCAN+rVV10 levels on a fine mesh in VASP (19 atoms): 393 s on 16 vCPUs (AMD EPYC).", "PBEsol levels on a fine mesh in VASP, 4 runs (19 to 24 atoms): 176 to 295 s each on 16 vCPUs (AMD EPYC, Intel Xeon).", "LDA levels on a fine mesh in VASP (19 atoms): 141 s on 16 vCPUs (AMD EPYC).", "HSE06 single point in VASP, 3 runs (19 to 24 atoms): 371 to 667 s each on 32 vCPUs (AMD EPYC).", "dielectric-dependent hybrid single point in VASP (19 atoms): 386 s on 32 vCPUs (AMD EPYC).", "r²SCAN+rVV10 permittivity and Born charges in finite fields in VASP (19 atoms): 1,501 s on 32 vCPUs (AMD EPYC)."]}